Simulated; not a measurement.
{"formula": "Ti10Ge6C", "space_group": "P-31m", "property": "Bader charges", "method": {"name": "r²SCAN, with Bader's analysis of the density", "program": "our DFT code", "known_error": "In our tests on over 100 crystals, our DFT code's and VASP's mean charges of an element differed by 0.01 e in the median, and by about 0.3 e at most, in perchlorates, where our DFT code's match a calculation with all the electrons."}, "notes": ["Sites are numbered by element in the order of the structure's list, and are given only where an element's atoms differ by 0.05 e or more.", "A Bader charge is not an oxidation state: in a salt it's usually smaller, and in an alloy it also counts how the atoms share the space.", "Our own script averages the atoms' charges, and gives any maximum of the density on a bond between two like atoms of a non-metal or metalloid to those atoms.", "Electrons between the atoms, as in an electride, count as an atom's unless the density has a maximum there."], "structure": {"cell": {"a": 7.529, "c": 5.22}, "sites": [["Ti", "2c", "1/3", "2/3", 0], ["Ti", "2d", "1/3", "2/3", 0.5], ["Ti", "6k", 0.2368, 0, 0.2394], ["Ge", "6k", 0.3977, 0, 0.7469], ["C", "1a", 0, 0, 0]], "relaxed_in": "r²SCAN", "starting_structure": "a guess, made by putting other elements into another crystal's structure, and relaxing or resizing it with learned potentials"}, "values": {"mean_charges_e": {"Ti": 1.22, "Ge": -1.7, "C": -2.03}, "charges_of_unlike_sites_e": {"Ti1": 1.1, "Ti2": 1.11, "Ti3": 1.3}, "mean_basin_volumes_Å3": {"Ti": 11.0, "Ge": 22.1, "C": 13.7}}, "ground_state": {"method": "r²SCAN", "program": "our DFT code", "energy_above_hull_meV_per_atom": 0, "magnetic_order": "none"}, "run_times": {"this_property": ["Our DFT code, r²SCAN single point with Bader charges (17 atoms, 490 k-points): 18 s on 16 vCPUs (AMD EPYC)."]}}